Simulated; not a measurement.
{"series": "Paramagnetic Mo as an interstitial, at the charge +3, with S = 3/2", "what_changes": "the host or the site, and with them perhaps the atom that holds the spin", "about": "These values are gathered from the members' own records, and the series may have further members that aren't given here. A pair of members is compared in the methods that have both. The methods disagree on it if two put it in opposite orders, each by more than any stated margin, and it's otherwise too close to tell if one is within that margin. Signs are counted likewise. A percentage is null where the mean size is within the margin. Agreement between methods doesn't show that they're right.", "quantities": [{"quantity": "the isotropic hyperfine coupling of ⁹⁵Mo, in MHz", "methods_and_checks": ["These are calculated by DFT in VASP, in HSE06, a dielectric-dependent PBE0, r²SCAN and PBEsol, all at HSE06's static structure, with no spin–orbit coupling. Even in the hybrids, a small isotropic part can be off by tens of per cent or more for that reason, as each record's tests on radicals show. Each cell has one k-point. For the same spin density a coupling goes as 1/S. Against measured couplings, HSE06's median error in size was 7% for nuclei other than transition-metal guests' own, which passed our check, and 39% for those, which missed it: d³ and d⁵ ions were too small, and the d⁷ and d⁸ ions of Co, Ni and Cu too large."], "members": [{"member": "Mo_i(+3) in 4H-SiC", "note": "another state is close", "HSE06": 50.1, "DD-PBE0": 45.1, "PBEsol": 30.5}, {"member": "Mo_i(+3) in wurtzite GaN", "HSE06": 72.1, "DD-PBE0": 69.5, "PBEsol": 48.7}]}, {"quantity": "the net spin in the space that is nearer to the guest than to any other atom, in electrons", "methods_and_checks": ["These are calculated by DFT in VASP, in HSE06, a dielectric-dependent PBE0, r²SCAN and PBEsol, all at HSE06's static structure, with no spin–orbit coupling. Even in the hybrids, a small isotropic part can be off by tens of per cent or more for that reason, as each record's tests on radicals show. Each cell has one k-point. For the same spin density a coupling goes as 1/S. Against measured couplings, HSE06's median error in size was 7% for nuclei other than transition-metal guests' own, which passed our check, and 39% for those, which missed it: d³ and d⁵ ions were too small, and the d⁷ and d⁸ ions of Co, Ni and Cu too large."], "members": [{"member": "Mo_i(+3) in 4H-SiC", "note": "another state is close", "HSE06": 1.543, "DD-PBE0": 1.465, "r²SCAN": 1.457, "PBEsol": 1.275}, {"member": "Mo_i(+3) in wurtzite GaN", "HSE06": 2.12, "DD-PBE0": 2.082, "r²SCAN": 2.058, "PBEsol": 1.916}], "agreement": {"margin": 0.02, "all methods": {"on_each_member's_sign": {"agree": 2, "disagree": 0}, "on_each_pair's_order": {"agree": 1, "disagree": 0}}, "DD-PBE0 against HSE06": {"on_each_member's_sign": {"agree": 2, "disagree": 0}, "on_each_pair's_order": {"agree": 1, "disagree": 0}, "mean_difference": -0.058, "mean_absolute_difference_as_percent_of_the_mean_size": 3.2, "mean_absolute_difference_in_changes_between_members_as_percent_of_their_mean_size": 6.9}, "r²SCAN against HSE06": {"on_each_member's_sign": {"agree": 2, "disagree": 0}, "on_each_pair's_order": {"agree": 1, "disagree": 0}, "mean_difference": -0.074, "mean_absolute_difference_as_percent_of_the_mean_size": 4.0, "mean_absolute_difference_in_changes_between_members_as_percent_of_their_mean_size": 4.2}, "PBEsol against HSE06": {"on_each_member's_sign": {"agree": 2, "disagree": 0}, "on_each_pair's_order": {"agree": 1, "disagree": 0}, "mean_difference": -0.236, "mean_absolute_difference_as_percent_of_the_mean_size": 12.9, "mean_absolute_difference_in_changes_between_members_as_percent_of_their_mean_size": 11.1}}}]}